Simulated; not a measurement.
{"subject": "a clean grain boundary", "material": "RuAl (CsCl type)", "boundary": "Σ13 (431)[-111] symmetric tilt boundary", "method": "Plane-wave PAW DFT in our DFT code, at 0 K, without vibrations or spin–orbit coupling. The cell is a periodic bicrystal of 84 atoms, with two equivalent boundaries about 13 Å apart. r²SCAN relaxed its atoms (to 0.01 eV/Å, from a shaken start in place of the program's test for saddles) and its third vector, with the other two held at r²SCAN's bulk lattice. The boundary's energy is the bicrystal's excess over the perfect crystal, on the same k-points in the plane. The work of separation is the energy to part one boundary into two faces in the same repeat, so it has no plastic work and no larger reconstruction. The faces are as the cut leaves them, and may keep part of the boundary. r²SCAN relaxed the faces on a coarser mesh, and their energy is on the bicrystal's. The values in PBEsol and RPBE are single points on r²SCAN's structures, scaled evenly to each method's own bulk volume. The bicrystal's mesh has 74 k-points, a Gaussian smearing of 0.15 eV is extrapolated to none, and the smooth cutoff's middle is 450 eV in r²SCAN, 450 eV in PBEsol and 450 eV in RPBE. The search for lower electronic states was on for these energies.", "search": "Potentials only proposed the structures. 643 trials, many with annealing, varied the grains' slide and the boundary's number of atoms, in repeats of up to 2 coincidence cells, at the crystal's own composition. Most ran on the learned potential NEP89, and the learned potential PET-MAD ranked the best. The first two searches, which were independent, ended on the same energy. r²SCAN relaxed 4 candidates, and this is the lowest that ended soundly, or the simplest within 0.003 J/m² plus 0.7% of it. The cut is the weakest that the potential found among 74 flat and wavy ones.", "lab_check": "Our energies of conducting compounds' boundaries have no lab check, as we found no usable measurement.", "our_tests": "These are of samples from all our crystals. Of 62 boundaries searched again, about three times as long and from other seeds, 4 fell by 3 to 5% in energy and no other by over 1%. In 30, grains 1.7 times as thick changed the energy by 1.3% on average (at most 6.5%), and the excess volume by 0.03 Å (10% of its mean). Relaxing 13 again, with no symmetry and the program's own tolerances and test for saddles, left 12 within 0.5%, while one grain of the other transformed. On six, VASP's r²SCAN was within 3% of our DFT code's in the work of separation, and in the energy within 4%, or 0.003 J/m² for a twin of 0.02.", "doubts": ["Its work of separation is an upper bound, as a larger repeat or a further search may find a weaker cut."], "geometry": {"relation": "The upper grain is the lower one turned by 180° about the boundary's normal.", "disorientation_deg": 27.8, "lower_grain's_directions": {"x": "[-111]", "y": "[2-57]"}, "r²SCAN_lattice_constants_A": [2.983, 2.983, 2.983], "in_series": ["symmetric tilt about [-111], at 27.8° (the tilt angle, which is 0° on (110))"]}, "boundary_energy_J_m2": {"r²SCAN": 1.595, "PBEsol": 1.601, "RPBE": 1.417}, "work_of_separation_J_m2": {"r²SCAN": 3.7, "PBEsol": 3.93, "RPBE": 3.11}, "agreement": "The methods agree on the sign of the boundary's energy, and span 12% of r²SCAN's value. The methods agree on the sign of the work of separation, and span 22% of r²SCAN's value.", "r²SCAN_form": {"about": "A bond joins unlike atoms within 3.23 Å, so any between like atoms go uncounted. An atom is disturbed if its nearest shells, of twelve or more atoms, lie, as a root mean square, over a tenth of the shortest bond from their places in either grain. A hole's radius is the distance from its middle to the nearest nucleus. Counts are for one boundary.", "excess_volume_A3_per_A2": 0.31, "repeat_in_coincidence_cells": 1, "repeat's_area_A2": 45.4, "the_boundary's_plane_is": "a glide plane", "disturbed_atoms_per_nm2": 35.3, "net_bonds_missing_per_nm2": 17.6, "bonds_cut_in_separation_per_nm2": 17.6, "shortest_distances_A": {"bicrystal": {"Al–Al": 2.59, "Al–Ru": 2.4, "Ru–Ru": 2.44}, "bulk": {"Al–Al": 2.98, "Al–Ru": 2.58, "Ru–Ru": 2.98}}, "roomiest_hole's_radius_A": {"bicrystal": 2.03, "bulk": 1.67}}, "r²SCAN_sites": {"about": "The 10 most disturbed of the boundary's unlike sites, and then the bulk's.", "columns": ["element", "height_over_the_boundary_A", "in_each_repeat", "bonds", "shortest_bond_A", "mean_bond_A", "voronoi_volume_A3", "bader_charge_e", "moment_muB"], "rows": [["Al", 0.59, 2, 7, 2.4, 2.56, 13.3, 1.93, 0.0], ["Ru", 0.54, 2, 7, 2.55, 2.62, 13.6, -1.75, 0.27], ["Ru", 0.86, 2, 7, 2.51, 2.63, 15.2, -1.73, 0.01], ["Al", 1.02, 2, 7, 2.52, 2.6, 14.8, 1.97, 0.0], ["Al", 1.72, 2, 7, 2.49, 2.59, 13.7, 2.03, 0.0], ["Ru", 1.59, 2, 7, 2.58, 2.61, 13.9, -1.85, 0.2], ["Al", 2.23, 2, 7, 2.52, 2.59, 14.3, 2.04, 0.0], ["Ru", 2.11, 2, 7, 2.54, 2.6, 14.3, -1.83, 0.12], ["Al", 2.9, 2, 8, 2.48, 2.59, 13.3, 2.1, 0.0], ["Ru", 2.78, 2, 8, 2.4, 2.55, 13.1, -2.5, 0.01], ["Ru", "bulk", null, 8, 2.58, 2.58, 13.3, -2.12, 0.0], ["Al", "bulk", null, 8, 2.58, 2.58, 13.3, 2.12, 0.0]]}, "r²SCAN_other_forms": [{"repeat_in_coincidence_cells": 1, "boundary_energy_J_m2": 1.586, "excess_volume_A3_per_A2": 0.3}, {"repeat_in_coincidence_cells": 1, "boundary_energy_J_m2": 1.77, "excess_volume_A3_per_A2": 0.25}], "r²SCAN_structure": {"about": "The relaxed bicrystal, in Cartesian Å. One boundary lies at z = 12.60, and the other at about 0.", "cell": [[5.167, 0.0, 0.0], [-1.722, 8.782, 0.0], [0.0, 0.0, 25.194]], "atoms": ["Ru 0.70 4.85 0.54", "Al 3.26 4.86 0.59", "Ru 2.10 7.22 0.86", "Al -0.44 7.18 1.02", "Ru 0.41 0.83 1.59", "Al 3.01 0.87 1.72", "Ru 2.04 3.18 2.11", "Al -0.53 3.16 2.23", "Ru 3.92 5.57 2.78", "Al 1.34 5.62 2.90", "Al 2.98 7.93 3.33", "Ru 0.39 7.95 3.35", "Ru 3.86 1.52 3.97", "Al 1.28 1.53 3.98", "Al 2.99 3.88 4.52", "Ru 0.42 3.88 4.54", "Al -0.42 6.25 5.13", "Ru 2.18 6.27 5.14", "Ru -1.30 8.61 5.71", "Al 1.28 8.61 5.72", "Al -0.43 2.20 6.30", "Ru 2.15 2.20 6.30", "Al 1.30 4.57 6.88", "Ru 3.88 4.56 6.89", "Ru 0.41 6.91 7.46", "Al 3.00 6.92 7.47", "Ru 3.88 0.51 8.06", "Al 1.31 0.51 8.08", "Al 3.03 2.86 8.62", "Ru 0.45 2.87 8.63", "Ru 2.19 5.22 9.25", "Al -0.40 5.25 9.26", "Al 1.24 7.55 9.70", "Ru -1.34 7.61 9.82", "Al 4.83 1.23 10.37", "Ru 2.27 1.21 10.49", "Al 1.30 3.52 10.87", "Ru 3.90 3.56 11.01", "Al 3.03 6.00 11.58", "Ru 0.48 5.95 11.74", "Al -0.67 8.31 12.01", "Ru 1.88 8.33 12.06", "Ru 2.74 3.94 13.13", "Al 0.19 3.92 13.18", "Ru 1.34 1.56 13.46", "Al 3.89 1.61 13.61", "Ru 3.03 7.95 14.18", "Al 0.44 7.91 14.32", "Ru 1.41 5.60 14.71", "Al 3.97 5.62 14.83", "Ru -0.48 3.22 15.38", "Al 2.10 3.16 15.49", "Al 0.47 0.86 15.93", "Ru 3.05 0.83 15.95", "Ru -0.41 7.26 16.57", "Al 2.17 7.25 16.57", "Al 0.45 4.90 17.12", "Ru 3.02 4.90 17.13", "Al 3.86 2.53 17.73", "Ru 1.27 2.52 17.73", "Ru 4.74 0.17 18.31", "Al 2.17 0.18 18.31", "Al -1.29 6.59 18.90", "Ru 1.29 6.59 18.90", "Al 2.14 4.21 19.48", "Ru -0.44 4.22 19.48", "Ru 3.04 1.87 20.06", "Al 0.45 1.86 20.07", "Ru -0.44 8.27 20.66", "Al 2.13 8.27 20.68", "Al 0.42 5.92 21.22", "Ru 3.00 5.91 21.22", "Ru 1.26 3.56 21.85", "Al 3.84 3.54 21.86", "Al 2.20 1.23 22.30", "Ru 4.78 1.18 22.41", "Al -1.39 7.55 22.97", "Ru 1.18 7.58 23.08", "Al 2.14 5.26 23.47", "Ru -0.45 5.22 23.61", "Al 0.42 2.78 24.18", "Ru 2.96 2.83 24.33", "Al 4.12 0.47 24.61", "Ru 1.56 0.45 24.66"]}, "notes_on_the_results": {"doubts": ["In r²SCAN the bicrystal is spin-polarised.", "In r²SCAN the cleaved cell is spin-polarised."]}, "run_times": ["search for the boundary's low forms, on the learned potential NEP89 (in LAMMPS) and the learned potential PET-MAD, 2 runs: 402 to 1,003 s each on 16 vCPUs (AMD EPYC).", "r²SCAN relaxation of the bulk, in our DFT code (2 atoms): 21 s on 16 vCPUs (AMD EPYC).", "r²SCAN relaxation of one form of the boundary, with single points of it and of the perfect crystal, in our DFT code, 3 runs (84 to 92 atoms): 237 to 353 s each on 16 vCPUs (AMD EPYC).", "r²SCAN relaxation of one form of the boundary, with single points of it and of the perfect crystal, in our DFT code (168 atoms): 360 s on 32 vCPUs (AMD EPYC).", "r²SCAN single points of the bicrystal and the perfect crystal, in our DFT code, 3 runs (84 to 92 atoms): 842 to 1,873 s each on 16 vCPUs (AMD EPYC).", "search for the weakest cut, on the learned potential PET-MAD (84 atoms): 118 s on 16 vCPUs (AMD EPYC).", "r²SCAN relaxation and single point of the cleaved cell, in our DFT code (84 atoms): 3,137 s on 16 vCPUs (AMD EPYC).", "PBEsol relaxation of the bulk, in our DFT code (2 atoms): 11 s on 16 vCPUs (AMD EPYC).", "PBEsol single points of the bicrystal and the perfect crystal, in our DFT code (84 atoms): 213 s on 16 vCPUs (AMD EPYC).", "PBEsol single point of the cleaved cell, in our DFT code (84 atoms): 358 s on 16 vCPUs (AMD EPYC).", "RPBE relaxation of the bulk, in our DFT code (2 atoms): 16 s on 16 vCPUs (AMD EPYC).", "RPBE single points of the bicrystal and the perfect crystal, in our DFT code (84 atoms): 256 s on 16 vCPUs (AMD EPYC).", "RPBE single point of the cleaved cell, in our DFT code (84 atoms): 502 s on 16 vCPUs (AMD EPYC)."]}